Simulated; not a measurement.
{"series": "Selective deposition: each precursor on a layer of pyridine on bare Mo(110)", "what_changes": "the precursor", "about": "These values are gathered from the members' own records, and the series may have further members that aren't given here. A pair of members is compared in the methods that have both. The methods disagree on it if two put it in opposite orders, each by more than any stated margin, and it's otherwise too close to tell if one is within that margin. Signs are counted likewise. A percentage is null where the mean size is within the margin. Agreement between methods doesn't show that they're right.", "quantities": [{"quantity": "the whole precursor's adsorption energy on the full layer, in eV", "methods_and_checks": ["Plane-wave PAW DFT on slabs in the DFT code. Learned potentials proposed the structures, r²SCAN+rVV10 converged them, and any other method is a single point on those. Energies have no zero-point terms. Each member has the fastest of its searched reactions, by transition-state theory at 250 °C and 10 Pa, so the sort can change along the series. A product can fall back until its by-product leaves, or until a further step uses it up, which is assumed to take a second. An H atom that splits off an arriving molecule on a metal is assumed not to return. The layer is one packing in a small periodic cell, on an ideal slab, and a missing molecule repeats in every cell. A real layer has a range of gaps, and boundaries and dirt, and can spread aside to make room. A co-reactant can also change it, as by hydrolysing a silane's remaining ligands. So these numbers don't say whether a real film grows. No barrier in a layer has been checked against a measurement. Forty cases on layers were searched again, from another seed and with twice the effort. In r²SCAN+rVV10, 76 bound states moved by 0.06 eV on average (5% of the binding), and three were lower by 0.2 to 0.9 eV. 126 reactions' tops moved by 0.15 eV (13% of their mean distance from the gas's level): 12 were lower by 0.2 to 1.3 eV, and 14 higher by 0.2 to 1.0. So the fastest rate at 250 °C moved over a hundredfold on 17 of 75 faces. Both searches share their potentials and their rules for sites, and can miss the same path. These are calculated steps on ideal slabs, and no forecast of whether or where a film grows, even where the methods agree. A rule that we built on such steps called 22 of 50 published cases of selective deposition rightly (44%), where always saying “no selectivity” gets 25."], "members": [{"member": "Hf(NMe₂)₄ [tetrakis(dimethylamido)hafnium]", "r²SCAN+rVV10": -0.7, "rev-vdW-DF2": -0.6, "optB88-vdW": -0.88}, {"member": "HfCl₄ [hafnium tetrachloride]", "r²SCAN+rVV10": -0.48, "rev-vdW-DF2": -0.3, "optB88-vdW": -0.48}, {"member": "Mo(NtBu)₂(NMe₂)₂ [bis(tert-butylimido)bis(dimethylamido)molybdenum]", "r²SCAN+rVV10": -0.79, "rev-vdW-DF2": -0.65, "optB88-vdW": -0.98}, {"member": "Mo(cht)(CO)₃ [tricarbonyl(cycloheptatriene)molybdenum]", "r²SCAN+rVV10": -0.63, "rev-vdW-DF2": -0.54, "optB88-vdW": -0.73}, {"member": "MoCl₅ [molybdenum pentachloride]", "note": "It's held by a transfer of charge, with no bond, and so this depends on its coverage.", "r²SCAN+rVV10": -2.51, "rev-vdW-DF2": -2.02, "optB88-vdW": -2.28}, {"member": "MoF₆ [molybdenum hexafluoride]", "note": "It's held by a transfer of charge, with no bond, and so this depends on its coverage.", "r²SCAN+rVV10": -2.41, "rev-vdW-DF2": -1.99, "optB88-vdW": -2.28}, {"member": "MoOCl₄ [tetrachlorooxomolybdenum]", "note": "It's held by a transfer of charge, with no bond, and so this depends on its coverage.", "r²SCAN+rVV10": -2.85, "rev-vdW-DF2": -2.4, "optB88-vdW": -2.68}, {"member": "Ru(EtCp)₂ [bis(ethylcyclopentadienyl)ruthenium]", "r²SCAN+rVV10": -0.78, "rev-vdW-DF2": -0.66, "optB88-vdW": -0.93}, {"member": "Ru(tmm)(CO)₃ [tricarbonyl(trimethylenemethane)ruthenium]", "r²SCAN+rVV10": -0.5, "rev-vdW-DF2": -0.42, "optB88-vdW": -0.62}]}, {"quantity": "the energy of the fastest reaction's top on the full layer, from the reactants, in eV", "methods_and_checks": ["Plane-wave PAW DFT on slabs in the DFT code. Learned potentials proposed the structures, r²SCAN+rVV10 converged them, and any other method is a single point on those. Energies have no zero-point terms. Each member has the fastest of its searched reactions, by transition-state theory at 250 °C and 10 Pa, so the sort can change along the series. A product can fall back until its by-product leaves, or until a further step uses it up, which is assumed to take a second. An H atom that splits off an arriving molecule on a metal is assumed not to return. The layer is one packing in a small periodic cell, on an ideal slab, and a missing molecule repeats in every cell. A real layer has a range of gaps, and boundaries and dirt, and can spread aside to make room. A co-reactant can also change it, as by hydrolysing a silane's remaining ligands. So these numbers don't say whether a real film grows. No barrier in a layer has been checked against a measurement. Forty cases on layers were searched again, from another seed and with twice the effort. In r²SCAN+rVV10, 76 bound states moved by 0.06 eV on average (5% of the binding), and three were lower by 0.2 to 0.9 eV. 126 reactions' tops moved by 0.15 eV (13% of their mean distance from the gas's level): 12 were lower by 0.2 to 1.3 eV, and 14 higher by 0.2 to 1.0. So the fastest rate at 250 °C moved over a hundredfold on 17 of 75 faces. Both searches share their potentials and their rules for sites, and can miss the same path. These are calculated steps on ideal slabs, and no forecast of whether or where a film grows, even where the methods agree. A rule that we built on such steps called 22 of 50 published cases of selective deposition rightly (44%), where always saying “no selectivity” gets 25."], "members": [{"member": "Hf(NMe₂)₄ [tetrakis(dimethylamido)hafnium]", "note": "Hf(NMe₂)₄ → C₈H₂₃HfN₄* + H*, by C–H scission. Its product has a HfC₈H₂₃N₄ with no bond to the face or the layer. Whether that would stay wasn't calculated.", "r²SCAN+rVV10": 1.46, "rev-vdW-DF2": 1.63, "optB88-vdW": 1.38}, {"member": "HfCl₄ [hafnium tetrachloride]", "note": "[C₅H₄N]* + HfCl₄ → Cl* + [C₅H₄N]HfCl₃*, where the inhibitor's group is in square brackets.", "r²SCAN+rVV10": 0.18, "rev-vdW-DF2": 0.49, "optB88-vdW": 0.61}, {"member": "Mo(NtBu)₂(NMe₂)₂ [bis(tert-butylimido)bis(dimethylamido)molybdenum]", "note": "Mo(NtBu)₂(NMe₂)₂ → Mo(NtBu)₂(NMe₂)* + NMe₂*. Its top is a constrained structure, and no saddle.", "r²SCAN+rVV10": 3.82, "rev-vdW-DF2": 3.94, "optB88-vdW": 3.57}, {"member": "Mo(cht)(CO)₃ [tricarbonyl(cycloheptatriene)molybdenum]", "note": "Mo(cht)(CO)₃ → Mo(cht)(CO)₂* + CO*. Its top is a constrained structure, and no saddle. Somewhere on its path inhibitors have moved across the face, with no barrier calculated for that.", "rev-vdW-DF2": 2.75, "optB88-vdW": 2.73}, {"member": "MoCl₅ [molybdenum pentachloride]", "note": "MoCl₅ → MoCl₄* + Cl*, where the product has changes beyond this equation (1 more Cl parted from the Mo). It's taken to have no barrier, which DFT didn't test. Somewhere on its path other bonds changed too, or an inhibitor was pushed up."}, {"member": "MoF₆ [molybdenum hexafluoride]", "note": "MoF₆ → its products* (Mo–F parted). Its top is a constrained structure, and no saddle. Somewhere on its path inhibitors have moved across the face, with no barrier calculated for that.", "r²SCAN+rVV10": -1.6, "rev-vdW-DF2": -1.04, "optB88-vdW": -1.39}, {"member": "MoOCl₄ [tetrachlorooxomolybdenum]", "note": "MoOCl₄ → MoOCl₃* + Cl*. Its top is a constrained structure, and no saddle.", "r²SCAN+rVV10": -0.97, "rev-vdW-DF2": -0.32, "optB88-vdW": -0.39}, {"member": "Ru(EtCp)₂ [bis(ethylcyclopentadienyl)ruthenium]", "note": "Ru(EtCp)₂ → C₁₄H₁₇Ru* + H*, by C–H scission. Somewhere on its path inhibitors have moved across the face, with no barrier calculated for that.", "r²SCAN+rVV10": 1.24, "rev-vdW-DF2": 1.31, "optB88-vdW": 1.16}, {"member": "Ru(tmm)(CO)₃ [tricarbonyl(trimethylenemethane)ruthenium]", "note": "Ru(tmm)(CO)₃ → C₇H₅O₃Ru* + H*, by C–H scission.", "r²SCAN+rVV10": 1.92, "rev-vdW-DF2": 2.13, "optB88-vdW": 2.15}]}, {"quantity": "the whole precursor's adsorption energy on the layer with one molecule missing, in eV", "methods_and_checks": ["Plane-wave PAW DFT on slabs in the DFT code. Learned potentials proposed the structures, r²SCAN+rVV10 converged them, and any other method is a single point on those. Energies have no zero-point terms. Each member has the fastest of its searched reactions, by transition-state theory at 250 °C and 10 Pa, so the sort can change along the series. A product can fall back until its by-product leaves, or until a further step uses it up, which is assumed to take a second. An H atom that splits off an arriving molecule on a metal is assumed not to return. The layer is one packing in a small periodic cell, on an ideal slab, and a missing molecule repeats in every cell. A real layer has a range of gaps, and boundaries and dirt, and can spread aside to make room. A co-reactant can also change it, as by hydrolysing a silane's remaining ligands. So these numbers don't say whether a real film grows. No barrier in a layer has been checked against a measurement. Forty cases on layers were searched again, from another seed and with twice the effort. In r²SCAN+rVV10, 76 bound states moved by 0.06 eV on average (5% of the binding), and three were lower by 0.2 to 0.9 eV. 126 reactions' tops moved by 0.15 eV (13% of their mean distance from the gas's level): 12 were lower by 0.2 to 1.3 eV, and 14 higher by 0.2 to 1.0. So the fastest rate at 250 °C moved over a hundredfold on 17 of 75 faces. Both searches share their potentials and their rules for sites, and can miss the same path. These are calculated steps on ideal slabs, and no forecast of whether or where a film grows, even where the methods agree. A rule that we built on such steps called 22 of 50 published cases of selective deposition rightly (44%), where always saying “no selectivity” gets 25."], "members": [{"member": "Hf(NMe₂)₄ [tetrakis(dimethylamido)hafnium]", "r²SCAN+rVV10": -0.72, "rev-vdW-DF2": -0.54, "optB88-vdW": -0.8}, {"member": "HfCl₄ [hafnium tetrachloride]", "r²SCAN+rVV10": -1.49, "rev-vdW-DF2": -1.19, "optB88-vdW": -1.33}, {"member": "Mo(NtBu)₂(NMe₂)₂ [bis(tert-butylimido)bis(dimethylamido)molybdenum]", "r²SCAN+rVV10": -0.86, "rev-vdW-DF2": -0.79, "optB88-vdW": -1.15}, {"member": "Mo(cht)(CO)₃ [tricarbonyl(cycloheptatriene)molybdenum]", "r²SCAN+rVV10": -0.84, "rev-vdW-DF2": -0.67, "optB88-vdW": -0.92}, {"member": "MoCl₅ [molybdenum pentachloride]", "note": "It's held by a transfer of charge, with no bond, and so this depends on its coverage.", "r²SCAN+rVV10": -2.58, "rev-vdW-DF2": -1.99, "optB88-vdW": -2.3}, {"member": "MoF₆ [molybdenum hexafluoride]", "r²SCAN+rVV10": -3.09, "rev-vdW-DF2": -2.18, "optB88-vdW": -2.53}, {"member": "MoOCl₄ [tetrachlorooxomolybdenum]", "note": "No sound bound state of the whole precursor was found, but a pose reacted as DFT relaxed it."}, {"member": "Ru(EtCp)₂ [bis(ethylcyclopentadienyl)ruthenium]", "r²SCAN+rVV10": -0.86, "rev-vdW-DF2": -0.8, "optB88-vdW": -1.1}, {"member": "Ru(tmm)(CO)₃ [tricarbonyl(trimethylenemethane)ruthenium]", "r²SCAN+rVV10": -0.58, "rev-vdW-DF2": -0.44, "optB88-vdW": -0.64}]}, {"quantity": "the energy of the fastest reaction's top on the layer with one molecule missing, from the reactants, in eV", "methods_and_checks": ["Plane-wave PAW DFT on slabs in the DFT code. Learned potentials proposed the structures, r²SCAN+rVV10 converged them, and any other method is a single point on those. Energies have no zero-point terms. Each member has the fastest of its searched reactions, by transition-state theory at 250 °C and 10 Pa, so the sort can change along the series. A product can fall back until its by-product leaves, or until a further step uses it up, which is assumed to take a second. An H atom that splits off an arriving molecule on a metal is assumed not to return. The layer is one packing in a small periodic cell, on an ideal slab, and a missing molecule repeats in every cell. A real layer has a range of gaps, and boundaries and dirt, and can spread aside to make room. A co-reactant can also change it, as by hydrolysing a silane's remaining ligands. So these numbers don't say whether a real film grows. No barrier in a layer has been checked against a measurement. Forty cases on layers were searched again, from another seed and with twice the effort. In r²SCAN+rVV10, 76 bound states moved by 0.06 eV on average (5% of the binding), and three were lower by 0.2 to 0.9 eV. 126 reactions' tops moved by 0.15 eV (13% of their mean distance from the gas's level): 12 were lower by 0.2 to 1.3 eV, and 14 higher by 0.2 to 1.0. So the fastest rate at 250 °C moved over a hundredfold on 17 of 75 faces. Both searches share their potentials and their rules for sites, and can miss the same path. These are calculated steps on ideal slabs, and no forecast of whether or where a film grows, even where the methods agree. A rule that we built on such steps called 22 of 50 published cases of selective deposition rightly (44%), where always saying “no selectivity” gets 25."], "members": [{"member": "Hf(NMe₂)₄ [tetrakis(dimethylamido)hafnium]", "note": "Hf(NMe₂)₄ → C₈H₂₃HfN₄* + H*, by C–H scission.", "r²SCAN+rVV10": 0.27, "rev-vdW-DF2": 0.42, "optB88-vdW": 0.15}, {"member": "HfCl₄ [hafnium tetrachloride]", "note": "HfCl₄ → HfCl₃* + Cl*. Somewhere on its path inhibitors have moved across the face, with no barrier calculated for that.", "r²SCAN+rVV10": -0.85, "rev-vdW-DF2": -0.62, "optB88-vdW": -0.8}, {"member": "Mo(NtBu)₂(NMe₂)₂ [bis(tert-butylimido)bis(dimethylamido)molybdenum]", "note": "Mo(NtBu)₂(NMe₂)₂ → Mo(NtBu)₂(NMe₂)* + NMe₂*. Its top is a constrained structure, and no saddle.", "r²SCAN+rVV10": 1.39, "rev-vdW-DF2": 1.66, "optB88-vdW": 1.25}, {"member": "Mo(cht)(CO)₃ [tricarbonyl(cycloheptatriene)molybdenum]", "note": "Mo(cht)(CO)₃ → Mo(cht)(CO)₂* + CO*. Its top is a constrained structure, and no saddle. Somewhere on its path inhibitors have moved across the face, with no barrier calculated for that.", "r²SCAN+rVV10": 0.56, "rev-vdW-DF2": 0.92, "optB88-vdW": 0.75}, {"member": "MoCl₅ [molybdenum pentachloride]", "note": "MoCl₅ → MoCl₄* + Cl*. It's taken to have no barrier, which DFT didn't test."}, {"member": "MoF₆ [molybdenum hexafluoride]", "note": "MoF₆ → its products* (Mo–F parted). Somewhere on its path inhibitors have moved across the face, with no barrier calculated for that.", "r²SCAN+rVV10": -3.14, "rev-vdW-DF2": -2.29, "optB88-vdW": -2.66}, {"member": "MoOCl₄ [tetrachlorooxomolybdenum]", "note": "MoOCl₄ → MoOCl₃* + Cl*. Its top is a constrained structure, and no saddle. Somewhere on its path inhibitors have moved across the face, with no barrier calculated for that.", "r²SCAN+rVV10": -3.97, "rev-vdW-DF2": -3.19, "optB88-vdW": -3.16}, {"member": "Ru(EtCp)₂ [bis(ethylcyclopentadienyl)ruthenium]", "note": "Ru(EtCp)₂ → C₁₄H₁₇Ru* + H*, by C–H scission. Somewhere on its path inhibitors have moved across the face, with no barrier calculated for that.", "r²SCAN+rVV10": 0.3, "rev-vdW-DF2": 0.33, "optB88-vdW": 0.08}, {"member": "Ru(tmm)(CO)₃ [tricarbonyl(trimethylenemethane)ruthenium]", "note": "Ru(tmm)(CO)₃ → C₇H₅O₃Ru* + H*, by C–H scission. Somewhere on its path inhibitors have moved across the face, with no barrier calculated for that.", "r²SCAN+rVV10": 0.69, "rev-vdW-DF2": 0.78, "optB88-vdW": 0.64}]}]}